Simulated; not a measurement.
{"film": "amorphous In–Zn oxide (In:Zn = 2:1)", "defect": "one F in place of an O", "method": "Plane-wave PAW DFT in our DFT code, at the one k-point (¼, ¼, ¼) and at the film's own fixed lattice. r²SCAN found the structures, with the middle of a smooth cutoff at 330 eV in the searches and then at 540 eV. HSE06, DD-PBE0 and HISS are single points at those structures, at 510 eV. DD-PBE0 has 1/ε∞ = 0.246 of exact exchange, by the film's calculated ε∞, and HISS is a double range-separated hybrid. An even number of electrons was relaxed without spin, and then tested for a lower magnetic state in r²SCAN, but not in the hybrids. \"HSE06, relaxed\" is no single point, but has each structure converged again in HSE06. At each charge DFT relaxed starting structures about the site. Where a first round of those gave a form of the wanted sort, with an even number of electrons, a learned potential proposed more. The lowest form of that sort was taken, which needn't be the lowest in the cell. Where hops were searched, it then settled, step by step, into any lower minimum that it reaches with its charge kept, either over less than 0.2 eV or, if that minimum is no hop away, by a way no higher than its lowest hop. The film wasn't annealed about it. At +1 it's the ion F⁻ at the chosen O's site, or within 2.5 Å of it. At −1, r²SCAN searched for a form that traps two further electrons on metals, of which one lies within 4.2 Å of that site or of the ion. Where there is none, or the level (+1/−1) lies over the conduction edge, it's a shallow donor as far as this search shows, and any such trap is at most metastable. Its starts had the ion at or beside its site, so that form and level are for an ion that has had no time to diffuse away. Parting into a neutral vacancy and a distant ion is often lower, and is estimated apart, where both were calculated. That adds the vacancy's formation energy to that of the added ion that is its cell's lowest in r²SCAN, with no interaction or barrier. Charge 0 wasn't searched, since all three traps of one electron that we tested gave it to the band in a larger cell. A hop moves the defect by over 1.5 Å, or changes which anions are bonded to each other. It keeps its charge all the way, and in r²SCAN has a barrier back of at least 0.15 eV. Ways on which the charge leaves for a band weren't aimed at, and don't count. A move of under 2.5 Å counts only if the ion both loses a metal and gains one. Changing places with an O was hardly searched. A hop may only cross the void that it's in, and leaving that can take several times as much, so the lowest doesn't show how mobile it is. Its hops were aimed at places between the film's atoms. Most leave its own site vacant, though an O may move in. Those by way of a second vacancy, which may be far lower, weren't searched. A hop's barrier is r²SCAN's highest saddle over the start, with no zero-point energy or correction for images. Where it has several, those within 0.1 eV of that one were tested too, and some lower ones, as where its prefactor is large. Its rate adds the waiting time over any of them that lengthens the wait by a quarter or more in some method. An untested one may still be the slowest. A rate is along that one way, and counts no time in any minimum but the start. A hop's end may fall further. A single hop may be undone, so these aren't the activation energies of diffusion. Rates are from harmonic transition-state theory with quantum modes and no thermal expansion, times Skodje and Truhlar's tunnelling factor for a parabolic barrier. A prefactor is one saddle's rate divided by exp(−barrier/kT), so it includes the zero-point energy, which the barrier leaves out. Every method's rate has r²SCAN's prefactor, in which any other mode within 15 cm⁻¹ of zero counts as 15. A hop is a site's lowest of its sort in r²SCAN, even where the defect would sooner ionise. A site has no value where none of that sort was converged, and may have none where its search suggests a lower one, so those that have one needn't be typical. Nor has it one in a method in which the hop is shallow, with a filled level at its start or a counted saddle over the conduction edge or within 0.3 eV of it. Of a site's hops that end with the same sort of bonds among anions, only the lowest counts, and none does where a lower way was left unjoined. Two sites that lead to one form and hop count once. Each quantity is over the sites that have it in all the methods shown, if there are at least four, and a method that lacks over a fifth of its sites isn't shown. Any groups are by the metals about the defect's anion at the start.", "film's_making": "The film is modelled by 8 cubic, periodic and stoichiometric cells of 168 atoms, with no surface and no hydrogen of their own. A learned potential cooled each from a melt, at 30 K/ps from 1,900 to 700 K, at no pressure. Most compositions were cooled more slowly, but those like this one then tend to crystallise. r²SCAN relaxed the cells to zero pressure, though a cube keeps a shear stress of about 1 GPa, and aged them: it put a vacancy (neutral, and +2) or a proton at each O, or a hydride beside each metal atom, relaxed, undid that and relaxed again, and kept any form that was over 0.04 eV lower with no O–O or metal–metal bond. A wider search can still find lower ones. A sputtered or ALD film isn't made so, and its structure may differ.", "known_errors": {"hops": "At 14 sites of seven such defects in two compositions, r²SCAN's search was repeated with about twice the starts and paths. Two, of F and Cl in an O's place, found lower starts and hadn't ended. Of the others' 14 lowest barriers, eight stayed within 0.05 eV, and six fell, by 3 to 23%, so a lower hop is often missed. Converged again in cells four times as large, in r²SCAN at the lower cutoff, 13 barriers moved by 0.06 eV (root mean square; 4% of their mean), and one of them by about 20%. Another, which moves 26 atoms, didn't converge there. At the same structures, 94 r²SCAN barriers, none of them O₂'s, differed in VASP by 0.05 eV (root mean square; 4% of their mean), and the oxide ion's by 9%. Against the RPA at the same structures, 131 barriers of F, Cl, N₂ and the oxide ion differed by 8% in r²SCAN, 4% in HSE06, 5% in DD-PBE0 and 14% in HISS (root mean squares, over their mean of 1.3 eV). These defects' prefactors weren't tested, and nor was the harmonic approximation."}, "lab_check": {"hops": "We know of no measured barrier or rate that is surely this defect's, so these values are unchecked."}, "density_g/cm³": 6.48, "sites": "16 in 8 cells, each an O that was chosen at random, apart from its cell's others", "sites_at_which_a_hop_was_found,_by_charge": {"+1": 16}, "the barrier of the lowest hop found at charge +1 (F moves to another place), in eV": {"sites": 12, "mean": {"r²SCAN": 1.26, "HSE06": 1.27, "DD-PBE0": 1.27, "HISS": 1.31, "HSE06, relaxed": 1.26}, "standard_deviation": {"r²SCAN": 0.31, "HSE06": 0.31, "DD-PBE0": 0.31, "HISS": 0.37, "HSE06, relaxed": 0.31}, "least": {"r²SCAN": 0.94, "HSE06": 0.92, "DD-PBE0": 0.93, "HISS": 0.87, "HSE06, relaxed": 0.9}, "most": {"r²SCAN": 1.93, "HSE06": 1.91, "DD-PBE0": 1.91, "HISS": 1.83, "HSE06, relaxed": 1.89}, "note": "Those that have it needn't be typical."}, "log10 of the rate per second of the lowest hop found at charge +1 (F moves to another place), at 100 °C": {"sites": 12, "mean": {"r²SCAN": -3.6, "HSE06": -3.8, "DD-PBE0": -3.8, "HISS": -4.6, "HSE06, relaxed": -3.6}, "standard_deviation": {"r²SCAN": 4.7, "HSE06": 4.5, "DD-PBE0": 4.5, "HISS": 5.0, "HSE06, relaxed": 4.5}}, "log10 of the rate per second of the lowest hop found at charge +1 (F moves to another place), at 250 °C": {"sites": 12, "mean": {"r²SCAN": 1.3, "HSE06": 1.2, "DD-PBE0": 1.2, "HISS": 0.6, "HSE06, relaxed": 1.3}, "standard_deviation": {"r²SCAN": 3.5, "HSE06": 3.3, "DD-PBE0": 3.3, "HISS": 3.6, "HSE06, relaxed": 3.3}}, "log10 of the rate per second of the lowest hop found at charge +1 (F moves to another place), at 400 °C": {"sites": 12, "mean": {"r²SCAN": 4.0, "HSE06": 3.9, "DD-PBE0": 3.9, "HISS": 3.5, "HSE06, relaxed": 4.0}, "standard_deviation": {"r²SCAN": 2.9, "HSE06": 2.7, "DD-PBE0": 2.7, "HISS": 2.8, "HSE06, relaxed": 2.7}}}